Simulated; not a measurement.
{"formula": "La2Ir4InSi3", "space_group": "P-4m2", "property": "orbital make-up of the electronic states", "method": {"name": "r²SCAN, with Löwdin's projections of the states", "program": "our DFT code", "known_error": "In our tests on 61 crystals, our DFT code and VASP agreed within 0.05 eV on a centre and 1 point on a share nine times in ten, but another choice of orbitals often changes a share by 10 to 60% of itself, and typically moves a centre by 0.1 eV, or by 0.3 for an early metal's d and 0.7 for a metal's p."}, "notes": ["Our DFT code projects the states on free atoms' orbitals, made orthogonal by Löwdin's method, and our own script averages over energy, so counts and shares are approximate.", "A shell's centre is the mean energy of the middle 80% of its filled states, over all its element's atoms, and its marks are the means around their 10% and 90% points. Its count includes its share of the bonds, so a formally empty shell has one too.", "Energies are from the Fermi level, and states are counted down to −12 eV, or −17 for La 5d, In 5s, In 5p and Si 3p. A shell may have gaps between its marks, so its centre is a mean and needn't be a level. Weight in a distant band can pull a mark far out, and the centre too.", "Densities of states are of both spins, and are converged to about 5%, except beside narrow peaks and in dips. Those at the Fermi level are averaged over about 0.1 eV, so beside a steep edge they take in its tail.", "The rest of the states lies in shells that aren't named, such as most elements' outer s, or in no orbital, as between the atoms. Most metals' empty p shells aren't projected on, so their neighbours' counts and shares take in part of that weight.", "The d shell of La is wide enough to take in part of the neighbours' states, so its weight in the filled states and at the Fermi level can be too high.", "The f shell of La is empty in the free atom, so its count is mixed in from other states, and its weight in the filled states and at the Fermi level depends much on the projection.", "These states are calculated without spin–orbit coupling, which would split In 5p and Ir 5d."], "values": {"filled_shells": {"La 5d": {"electrons_per_atom": 2.1, "centre_eV": -3.0, "lower_mark_eV": -7.8, "upper_mark_eV": -0.3}, "La 4f": {"electrons_per_atom": 0.2, "centre_eV": -2.09, "lower_mark_eV": -5.0, "upper_mark_eV": -0.2}, "Ir 5d": {"electrons_per_atom": 8.1, "centre_eV": -3.08, "lower_mark_eV": -5.4, "upper_mark_eV": -1.4}, "In 5s": {"electrons_per_atom": 1.1, "centre_eV": -6.51, "lower_mark_eV": -9.7, "upper_mark_eV": -1.8}, "In 5p": {"electrons_per_atom": 2.0, "centre_eV": -4.17, "lower_mark_eV": -10.4, "upper_mark_eV": -0.5}, "Si 3p": {"electrons_per_atom": 2.8, "centre_eV": -4.04, "lower_mark_eV": -7.0, "upper_mark_eV": -0.8}}, "states_at_the_fermi_level_per_eV_per_atom": 0.55, "mean_states_per_eV_per_atom_in_ranges_from_the_fermi_level": {"−1.5 to 0 eV": 0.46, "−0.3 to 0 eV": 0.65, "0 to 0.3 eV": 0.45, "0 to 1.5 eV": 0.5}, "shares_at_the_fermi_level_percent": {"Ir 5d": 31, "La 5d": 24, "Si 3p": 21, "In 5p": 9, "La 4f": 3, "In 5s": 1, "the rest": 10}, "states_at_the_fermi_level_per_eV_per_atom_of_its_element": {"La 5d": 0.67, "La 4f": 0.093, "Ir 5d": 0.43, "In 5s": 0.048, "In 5p": 0.49, "Si 3p": 0.39}}, "structure": {"cell": {"a": 4.225, "c": 10.384}, "sites": [["La", "2g", 0, 0.5, 0.2474], ["Ir", "1a", 0, 0, 0], ["Ir", "1b", 0.5, 0.5, 0], ["Ir", "2g", 0, 0.5, 0.65], ["In", "1c", 0.5, 0.5, 0.5], ["Si", "1d", 0, 0, 0.5], ["Si", "2g", 0, 0.5, 0.8793]], "relaxed_in": "r²SCAN", "starting_structure": "a guess, made by putting other elements into a known structure and scaling its cell"}, "ground_state": {"method": "r²SCAN", "program": "our DFT code", "energy_above_hull_meV_per_atom": 75, "magnetic_order": "none"}, "notes_on_the_results": {"notes": ["Within 1.5 eV of the Fermi level the density of states, per eV and atom and averaged over about 0.1 eV, is highest (0.80) at +0.95 eV. It stays above half of that from +0.58 to +1.38 eV. Within 1.5 eV of the Fermi level it is lowest (0.33) at +0.40 eV."]}, "run_times": {"this_property": ["Our DFT code, r²SCAN single point with density of states (10 atoms, 324 k-points, 1,792-point k-mesh for the density of states): 33 s on 16 vCPUs (AMD EPYC)."]}}